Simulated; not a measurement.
{"property": "local vibrational modes of a defect", "host": "α-quartz SiO₂", "formula": "SiO2", "defect": "P on a site of Si paired with an interstitial F", "symbol": "P_Si–F_i", "charge": "+1", "space_group_of_the_host": "P3_221", "series": ["Local modes of P on a site of Si paired with another defect, in α-quartz SiO₂", "Local modes of P_Si–F_i in α-quartz SiO₂, by charge", "Local modes of P_Si–F_i(+1) across hosts"], "method": "Every value is calculated by DFT, and not measured, in the plane-wave PAW program VASP 6.6.1, and is in the meta-GGA r²SCAN unless it's under another method's name. The cell has 72 sites, on the lattice of r²SCAN in our DFT code, with one mean-value k-point, a cutoff of 500 eV and the PAW files F_GW_new, O_GW_new, P_GW and Si. Its charge has a uniform background, and its forces no correction for that. Each run began with a rough one in PBEsol, from neutral atoms, whose mismatch in charge can set off a BRMIX warning there. The form and spin that it starts from were the lowest at this charge in HSE06, in a search of many sites, shapes and spins in our DFT code, on an earlier build, in which this charge is stable for some Fermi levels. That leaves out states whose carrier spreads into the host's bands. Such a search misses a lower form in about 4% of cases. r²SCAN relaxed that start, and moved each light atom (P#1 and F#2) by ±0.02 Å along three axes. The other force constants began as the perfect supercell's in r²SCAN, with guessed springs for new bonds. Those that a local mode needs were then calculated, by further moves along it, until at least 95% of it lay along calculated moves. That analysis is by our own code. To compare methods, the screened hybrid HSE06 and the GGAs PBEsol and RPBE were each set to relax the defect in that cell, and to move it there along the highest of those modes, up to three (only the highest of a degenerate set), allowing for a small change in their shape. All keep that one lattice. Each method's own would change its values. There is no dispersion term, spin–orbit coupling, temperature or zero-point expansion of the lattice.", "lab_check": "For modes of heavier atoms, r²SCAN passed a check against 45 measured lines in semiconductors, with none in an oxide. It found no mode for one. Its harmonic values of the rest were 2.0% off on average and 9% at worst, and its changes between defects in one host were 8% off, with the right sign in 269 of the 270 that were over 3%. HSE06 was about 2% off, and PBEsol and RPBE 3 to 4% too low. Over both H and heavier atoms, 45 isotope shifts were 4.6% off. Most of the measured lines were read in abstracts, reviews and tables, and no mode in a gap of the host's bands was among them.", "known_error": "In 95 defects in oxides, nitrides and other crystals with wide gaps, a cell of about twice this size changed local modes by 0.5% on average and 2.6% at most, but for one that relaxed otherwise. A 2×2×2 k-mesh changed those of about 120 defects by 0.2% on average and 3% at most. Harder PAW files at 950 eV changed 115 defects' modes by 0.5% on average and 7% at most. Moving every atom changed three defects' by at most 0.2%. A mode near a band's edge can count as local in one cell and not in another, and one can be missed if it's weakly localised, above all in a gap, or if it lies mostly on a displaced neighbour. Under 1,000 cm⁻¹ HSE06's values, which come from its forces, are now and then rough. ", "definitions": "A local mode here lies outside the perfect crystal's phonon bands (over 1% above their top, or in a gap and 2.5% clear of them), and has at least 30% of its kinetic energy on the light atoms and their neighbours. The defect's other atoms may have modes of their own, which are given apart, and only where they were calculated and lie over 2% above the bands. The point group is that of the atoms within about 3 Å of the defect, to 0.05 Å. Modes that it makes degenerate are given as one, at their mean, since the cell's shape and its k-points can split them, and can lower the point group too. Wavenumbers are harmonic unless they're called anharmonic, and are for each element's commonest isotope. Whether a mode shows in infrared absorption or Raman scattering isn't calculated. A light atom's force constants and own wavenumbers are with every other atom held, along its three principal axes, and aren't lines of a spectrum. Its quartiles are those of the wavenumbers among which its kinetic energy along that axis is shared once all atoms move. Inside the host's bands these are rough, since they rest mostly on the perfect crystal's force constants, and are no sharp lines. A small v is a vacancy.", "structure_in_r²SCAN": {"shape": "One P lies on a 4-fold site of Si, with 4 O at 1.51 to 1.53 Å. One F lies between the sites, with 1 Si at 1.66 Å. Those two atoms are 2.72 Å apart.", "point_group": "C1", "atoms_Å": {"P#1": "0.000 0.000 0.000", "F#2": "-0.122 2.510 1.040", "O#3": "-0.418 1.148 -0.892", "O#4": "0.031 -1.234 -0.902", "O#5": "-0.979 -0.308 1.137", "O#6": "1.390 0.275 0.587", "Si#7": "0.094 3.980 1.784", "O#8": "-0.261 3.085 3.175", "O#9": "-0.542 2.725 -2.904", "O#10": "0.067 5.250 2.981"}, "largest_force_left_eV/Å": 0.009}, "electrons_in_r²SCAN": {"net_spin_μB": 1, "moments_in_the_atoms'_spheres_μB": {"F#2": 0.07, "O#8": 0.41, "O#10": 0.31}, "least_gap_within_one_spin_at_the_k_point_eV": 0.84, "energies_of_other_net_spins_above_it_unrelaxed_eV": {"3 μB": 7.11}}, "top_of_the_host's_phonon_bands_in_r²SCAN": "1226 cm⁻¹, from the force constants of a perfect cell of 144 sites. Those lack the long-range field of the longest longitudinal optical waves, which may lie higher, or in a gap. Without that field a gap among the optical bands can also close, and a mode in it then isn't listed.", "local_modes": [{"r²SCAN_wavenumber_cm⁻¹": 1254, "degeneracy": 1, "lies": "2% above the host's phonon bands, but so near them that the longest longitudinal optical waves, which the cell lacks, may reach it", "motion": "It mainly stretches O#3–P#1.", "shares_of_its_kinetic_energy": {"O#3": 0.46, "P#1": 0.15, "O#9": 0.08}, "moves_for_a_longest_of_1": {"P#1": "0.12 -0.25 0.30", "O#3": "-0.40 0.71 -0.58", "O#4": "0.05 -0.13 -0.09", "O#5": "0.06 0.02 -0.08", "O#6": "-0.06 -0.01 -0.03", "O#9": "-0.18 -0.28 0.23"}, "changes_of_bonds_with_those_moves": {"P#1–O#3": 1.39, "P#1–O#4": 0.13, "P#1–O#5": -0.3, "P#1–O#6": -0.24}, "isotopes_in_r²SCAN": [{"change": "¹⁸O in place of ¹⁶O at O#3", "no_value": "It then mixes with other modes, or no longer counts as local."}], "by_method_cm⁻¹": {"r²SCAN": 1254, "HSE06": 1275, "PBEsol": 1220, "RPBE": 1205}, "methods'_range_as_%_of_their_mean": 5.6}], "light_atoms_in_r²SCAN": [{"atom": "P#1", "neighbours_Å": {"O#3": 1.513, "O#4": 1.529, "O#5": 1.532, "O#6": 1.534}, "principal_axes": [{"axis": "-0.46 0.48 -0.75", "force_constant_eV/Å²": 72.0, "own_wavenumber_cm⁻¹": 795, "quartiles_cm⁻¹": [380, 720, 1100]}, {"axis": "0.83 -0.08 -0.56", "force_constant_eV/Å²": 65.8, "own_wavenumber_cm⁻¹": 760, "quartiles_cm⁻¹": [380, 730, 830]}, {"axis": "0.33 0.87 0.36", "force_constant_eV/Å²": 62.4, "own_wavenumber_cm⁻¹": 740, "quartiles_cm⁻¹": [270, 700, 830]}]}, {"atom": "F#2", "neighbours_Å": {"Si#7": 1.661}, "principal_axes": [{"axis": "-0.10 -0.83 -0.55", "force_constant_eV/Å²": 27.3, "own_wavenumber_cm⁻¹": 625, "quartiles_cm⁻¹": [400, 700, 730]}, {"axis": "0.09 -0.56 0.82", "force_constant_eV/Å²": 4.99, "own_wavenumber_cm⁻¹": 267, "quartiles_cm⁻¹": [120, 210, 310]}, {"axis": "0.99 -0.03 -0.13", "force_constant_eV/Å²": 3.96, "own_wavenumber_cm⁻¹": 238, "quartiles_cm⁻¹": [90, 160, 260]}]}], "bonds_by_method_Å": {"mean from P#1 to O#3, O#4, O#5 and O#6": {"r²SCAN": 1.527, "HSE06": 1.524, "PBEsol": 1.537, "RPBE": 1.545}, "F#2–Si#7": {"r²SCAN": 1.661, "HSE06": 1.634, "PBEsol": 1.673, "RPBE": 1.678}}, "host_crystal": {"primitive_cell_Å": ["4.9192 0.0000 0.0000", "-2.4596 4.2602 0.0000", "0.0000 0.0000 5.4160"], "supercell_matrices": {"72 sites": [[-1, -2, -1], [1, 2, -1], [2, 0, -1]]}}, "run_times": ["r²SCAN relaxation, force constants and local modes, in VASP, in the small cell (73 atoms): 6,451 s on 16 vCPUs (Intel Xeon).", "HSE06 relaxation and displacements, in VASP, in the small cell (73 atoms): 4,304 s on 32 vCPUs (Intel Xeon).", "PBEsol relaxation and displacements, in VASP, in the small cell (73 atoms): 1,164 s on 16 vCPUs (AMD EPYC).", "RPBE relaxation and displacements, in VASP, in the small cell (73 atoms): 1,064 s on 16 vCPUs (Intel Xeon).", "r²SCAN single point at another spin, in VASP, in the small cell (73 atoms): 123 s on 16 vCPUs (AMD EPYC)."]}